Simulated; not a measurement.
{"formula": "Fr3TlF6", "space_group": "P2_1/c", "property": "electric field gradients and quadrupole couplings", "method": {"name": "r²SCAN", "program": "dft", "known_error": "In our tests on 74 crystals, 83 quadrupole couplings of various elements lay typically 10% from the measured ones, and within 25% four times in five, though small ones can be far off."}, "notes": ["The gradients are for atoms at rest. Vzz is the tensor's principal value of largest size. A site's number counts its element's sites in the structure's order.", "Spin–orbit coupling is left out, which can move the gradients at and beside Tl. In our tests it moved some heavy elements' by next to nothing, and Bi's in Bi₂Se₃ by over half.", "We haven't compared a gradient at Fr1, Fr2 and Tl with measurement, so the known error doesn't cover it.", "The remaining notes are on the crystal's structure and ground state.", "Rough estimates, from structures that learned potentials relaxed, put some other structures of this formula higher, and DFT didn't calculate them.", "Nearly all the compounds of Fr from which the hull is built are copies of like elements' compounds, so a missing competing phase is likelier than usual.", "The gap of a halide in r²SCAN is typically 25 to 35% too narrow, by our tests.", "With spin–orbit coupling a gap in r²SCAN is usually too narrow, so it needn't be nearer the real one than the gap without."], "values": {"sites": {"Fr1": {"Vzz_1e21_V_per_m2": 6.0, "asymmetry": 0.45}, "Fr2": {"Vzz_1e21_V_per_m2": -8.98, "asymmetry": 0.35}, "Tl": {"Vzz_1e21_V_per_m2": 1.82, "asymmetry": 0.47}, "F1": {"Vzz_1e21_V_per_m2": 8.99, "asymmetry": 0.02, "Vzz_axis": "towards a neighbouring Tl"}, "F2": {"Vzz_1e21_V_per_m2": 8.84, "asymmetry": 0.05, "Vzz_axis": "towards a neighbouring Tl"}, "F3": {"Vzz_1e21_V_per_m2": 8.82, "asymmetry": 0.08, "Vzz_axis": "towards a neighbouring Tl"}}}, "structure": {"cell": {"a": 7.026, "b": 7.125, "c": 12.071, "beta": 124.7}, "sites": [["Fr", "2a", 0, 0, 0], ["Fr", "4e", 0.2626, 0.0349, 0.7517], ["Tl", "2d", 0.5, 0, 0.5], ["F", "4e", 0.206, 0.0364, 0.2915], ["F", "4e", 0.2961, 0.6805, 0.0403], ["F", "4e", 0.3822, 0.2438, 0.5554]], "relaxed_in": "r²SCAN", "starting_structure": "a guess, made by putting other elements into another crystal's structure, with its cell estimated from like compounds, by learned potentials and a fit to DFT's volumes"}, "ground_state": {"method": "r²SCAN", "program": "dft", "energy_above_hull_meV_per_atom": 0, "magnetic_order": "none"}, "notes_on_the_results": {"notes": ["By Löwdin's projections, F1's p orbital along the axis of Vzz holds 1.81 electrons, and the two across it 1.95 each on average; F2's p orbital along the axis of Vzz holds 1.81 electrons, and the two across it 1.95 each on average; F3's p orbital along the axis of Vzz holds 1.81 electrons, and the two across it 1.95 each on average. These counts move charge from anions to cations, so they compare only between sites with like neighbours, and to about 0.03 electron. In our tests an imbalance of under 0.2 electron followed the gradient poorly."]}, "run_times": {"this_property": ["r²SCAN single point with electric field gradients (20 atoms, 90 k-points): 27 s on 16 vCPUs (Intel Xeon).", "r²SCAN single point (20 atoms, 90 k-points): 30 s on 16 vCPUs (Intel Xeon).", "Together these used 15 vCPU-minutes."]}}